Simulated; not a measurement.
{"series": "Thermal ALD from Cu(dmap)2 and AlH(CH3)2", "what_changes": "the film or its face", "about": "These values are gathered from the members' own records, and the series may have further members that aren't given here. A pair of members is compared in the methods that have both. The methods disagree on it if two put it in opposite orders, each by more than any stated margin, and it's otherwise too close to tell if one is within that margin. Signs are counted likewise. A percentage is null where the mean size is within the margin. Agreement between methods doesn't show that they're right.", "quantities": [{"quantity": "the lowest temperature at which one dose of the precursor by itself leaves a C atom a nm² in broken ligands, in K", "methods_and_checks": ["Our own mean-field simulations of thermal ALD on one face of the film, every 25 °C from 50 to 650 °C, with rate constants from plane-wave DFT: rev-vdW-DF2's structures and vibrations, and each functional's single points. Doses are 10 Pa of the precursor for 2 s and 100 Pa of each co-reactant for 10 s. optB88-vdW is close kin to rev-vdW-DF2, and RPBE has no dispersion, which can give a molecule a false barrier to landing. The model has only the film's own surface and buries free carbon only where a quantity says so, so it can miss the decomposition that ends a real window. It assumes that by-products never return, so that an uphill cycle can run, that a dose of Si or B limits itself, and that just one layer of a compound film can react in a cycle, and mixes freely. It also assumes that H and a co-reactant's own species don't crowd the precursor's, though in DFT's layers they do. Many windows rest on that, so a note gives rev-vdW-DF2's value with shared crowding where it differs. Each cycle has its own list of steps, whose choice can change a carbon-bearing precursor's growth hundreds of times, and decide whether there is any. A full layer can jam, since a step's products need their whole size in it, which can give a false lack of growth. Growth can be very sensitive to those sizes: making one residue 7% smaller cut one cycle's a hundredfold, and giving fragments that differ only in H their own sizes, in place of one, moved some onsets by over 200 K, in several functionals alike. Growth counts as the film's where it's near its composition, the precursor doesn't go on depositing with its residues, and no one foreign solid stays favoured, with over one atom a nm² of its foreign elements on the face, through all the doses (in unlimited growth, the precursor's) of the last cycle, or of most of the last ones where they swing. One usually is after some dose, so a real film may be impure. Growth doesn't count as self-limited where a longer dose of the precursor, or of a co-reactant with Al or Zn, was found to raise the deposit steeply, to several layers. All four functionals put every checked deposition from a halide, a carbonyl or RuO4 too far uphill, by about half of its enthalpy's mean size, so a lack of growth, or etching, may be false even where they agree. This model missed our pass mark against published processes (70% of each outcome right, and temperatures within 50 K, better than guessing their median and 75% in order). So did an earlier version, whose cases guided its changes. It ran at its own doses, on flat faces, and is fitted to no case, but wasn't built blind to any. Growth counted, self-limited or not, at any temperature that the paper tried, unless one foreign solid stayed favoured. The figures are rev-vdW-DF2's. Its new cases are too few for a pass. Of 6 processes that grew the metal, it grew it in 3, but all of those are just old cases with one more dose. In 6 that grew an oxide or a nitride, it grew no metal, but nothing else either. For 7 precursors, its temperatures of decomposition were a mean 219 K from the published ones (42% of the absolute temperature; +162 K with its sign), or 120 K (23%; +40 K) if their carbon can become graphite, against 85 K for guessing their median. Many of the published ones are only upper bounds, and one is disputed. On the old cases, which are no test of the changes, it grew the metal in 19 of the 24 that did (RPBE in 4, and rev-vdW-DF2 in 2 if every adsorbate crowds every other), and wrongly in 3 of the 11 that didn't. It was off by 78 K (16%; +58 K) in 18 lowest reported temperatures of growth, against 47 K for guessing, and by 267 K (50%; +255 K) in 8 of decomposition, or 126 K (24%; +37 K) with graphite, against 86 K. Temperatures outside 50 to 650 °C count as those ends, and without graphite 9 of the 15 precursors didn't decompose below 650 °C. Most of the processes that grew the metal burn the ligands of Ru, Rh or Ir, and none confirms the model's growth from a chloride, or of a silicide or an aluminide. The model also missed our pass mark on published processes for Co, Cu, Ni, Pt, W and four nitrides, with no silicide or aluminide among them. They were listed beforehand, but the model was then changed after runs on closely related cycles, and a few weren't calculated. In rev-vdW-DF2 it grew the metal in 13 of 15 that did (7 if every adsorbate crowds every other, and 4 in RPBE), though two of those were only a Cu precursor's own decomposition. The count stayed at 13 until more of nitrogen's steps were added, which made it 14, but that came after these results had been seen, so the gain is no test. It grew the metal in just 2 of 12 more that had been set aside as poorer tests. It grew a conducting nitride in 2 of 10 that did, and only from 450 °C. Of 28 that gave an oxide, another nitride or nothing, it wrongly grew the conductor in 11 (4 with that crowding), and nothing in 14. With O₂ or O₃ as the only co-reactant, all 12 processes of Co, Cu, Ni and W really gave oxides, but it gave the metal in 7. It was off by a mean 122 K (23% of the absolute temperature; +89 K with its sign) in 11 lowest reported temperatures of growth, most of all on the nitrides, against 79 K for guessing their median. In 11 temperatures of decomposition, many only bounds and none on Cu or Ni, it was off by 264 K (51%; +264 K), or 135 K (26%; +84 K) with graphite, against 66 K. Those figures count as 650 °C the 2 that didn't grow below that, and the 7 that didn't decompose (1 with graphite)."], "members": [{"member": "η₂-CuAl(001)", "note": "None up to 923 K in RPBE. With shared crowding, 573 K. Any metal from the precursor by itself grows at this compound face's rates, though it would soon cover the face, so such growth may be false. As the precursor lands, a ligand already lets go of much of its hold on the metal, so its binding includes that, and its first barriers aren't those of the whole molecule. Whether a search finds such a form is partly chance, and can make similar precursors' binding differ by over 2 eV. The precursor's carbon has no sink in the model's main runs, so any that stays shuts the face, and limits the growth by assumption. A lack of deposition by the precursor alone, or a window's upper end, is therefore no sign that it's stable. In the other limit, if its carbon can also become graphite with no barrier, which may be too easy, the precursor alone first goes on depositing at 175 °C in rev-vdW-DF2. Only bare C atoms and chains become graphite, so any other fragments can jam the face, and delay that by over 100 K. Near or below the simulated amounts of O*, DFT's layers rebuild the face or react, so their saturation is unsure, and a real face may go on reacting.", "rev-vdW-DF2": 523.0, "r²SCAN+rVV10": 523.0, "optB88-vdW": 523.0}, {"member": "θ-CuAl₂(001)", "note": "Perhaps lower in RPBE. With shared crowding, 398 K. As the precursor lands, a ligand already lets go of much of its hold on the metal, so its binding includes that, and its first barriers aren't those of the whole molecule. Whether a search finds such a form is partly chance, and can make similar precursors' binding differ by over 2 eV. The precursor's carbon has no sink in the model's main runs, so any that stays shuts the face, and limits the growth by assumption. A lack of deposition by the precursor alone, or a window's upper end, is therefore no sign that it's stable. In the other limit, if its carbon can also become graphite with no barrier, which may be too easy, the precursor alone still stops up to 650 °C in rev-vdW-DF2. Other residues, or fragments that don't reach bare C, can still shut the face, so that is no sign of stability either. Near or below the simulated amounts of dmap* and O*, DFT's layers rebuild the face or react, so their saturation is unsure, and a real face may go on reacting.", "rev-vdW-DF2": 423.0, "r²SCAN+rVV10": 423.0, "optB88-vdW": 448.0, "RPBE": 323.0}, {"member": "θ-CuAl₂(101)", "note": "None up to 923 K in RPBE. With shared crowding, none. As the precursor lands, a ligand already lets go of much of its hold on the metal, so its binding includes that, and its first barriers aren't those of the whole molecule. Whether a search finds such a form is partly chance, and can make similar precursors' binding differ by over 2 eV. The precursor's carbon has no sink in the model's main runs, so any that stays shuts the face, and limits the growth by assumption. A lack of deposition by the precursor alone, or a window's upper end, is therefore no sign that it's stable. In the other limit, if its carbon can also become graphite with no barrier, which may be too easy, the precursor alone still stops up to 650 °C in rev-vdW-DF2. Other residues, or fragments that don't reach bare C, can still shut the face, so that is no sign of stability either. Near or below the simulated amounts of Cu* and O*, DFT's layers rebuild the face or react, so their saturation is unsure, and a real face may go on reacting.", "rev-vdW-DF2": 423.0, "r²SCAN+rVV10": 423.0, "optB88-vdW": 398.0}], "agreement": {"margin": 25.0, "all methods but RPBE": {"on_each_member's_sign": {"agree": 3, "disagree": 0}, "on_each_pair's_order": {"agree": 2, "disagree": 0, "too_close_to_tell": 1}}, "all methods": {"on_each_member's_sign": {"agree": 3, "disagree": 0}, "on_each_pair's_order": {"agree": 2, "disagree": 0, "too_close_to_tell": 1}}, "r²SCAN+rVV10 against rev-vdW-DF2": {"on_each_member's_sign": {"agree": 3, "disagree": 0}, "on_each_pair's_order": {"agree": 2, "disagree": 0, "too_close_to_tell": 1}, "mean_difference": 0.0, "mean_absolute_difference_as_percent_of_the_mean_size": 0.0, "mean_absolute_difference_in_changes_between_members_as_percent_of_their_mean_size": 0.0}, "optB88-vdW against rev-vdW-DF2": {"on_each_member's_sign": {"agree": 3, "disagree": 0}, "on_each_pair's_order": {"agree": 2, "disagree": 0, "too_close_to_tell": 1}, "mean_difference": 0.0, "mean_absolute_difference_as_percent_of_the_mean_size": 3.7, "mean_absolute_difference_in_changes_between_members_as_percent_of_their_mean_size": 50.0}}}, {"quantity": "the width of the film's window of self-limited growth up to 400 °C, in K (25 for each temperature in it)", "methods_and_checks": ["Our own mean-field simulations of thermal ALD on one face of the film, every 25 °C from 50 to 650 °C, with rate constants from plane-wave DFT: rev-vdW-DF2's structures and vibrations, and each functional's single points. Doses are 10 Pa of the precursor for 2 s and 100 Pa of each co-reactant for 10 s. optB88-vdW is close kin to rev-vdW-DF2, and RPBE has no dispersion, which can give a molecule a false barrier to landing. The model has only the film's own surface and buries free carbon only where a quantity says so, so it can miss the decomposition that ends a real window. It assumes that by-products never return, so that an uphill cycle can run, that a dose of Si or B limits itself, and that just one layer of a compound film can react in a cycle, and mixes freely. It also assumes that H and a co-reactant's own species don't crowd the precursor's, though in DFT's layers they do. Many windows rest on that, so a note gives rev-vdW-DF2's value with shared crowding where it differs. Each cycle has its own list of steps, whose choice can change a carbon-bearing precursor's growth hundreds of times, and decide whether there is any. A full layer can jam, since a step's products need their whole size in it, which can give a false lack of growth. Growth can be very sensitive to those sizes: making one residue 7% smaller cut one cycle's a hundredfold, and giving fragments that differ only in H their own sizes, in place of one, moved some onsets by over 200 K, in several functionals alike. Growth counts as the film's where it's near its composition, the precursor doesn't go on depositing with its residues, and no one foreign solid stays favoured, with over one atom a nm² of its foreign elements on the face, through all the doses (in unlimited growth, the precursor's) of the last cycle, or of most of the last ones where they swing. One usually is after some dose, so a real film may be impure. Growth doesn't count as self-limited where a longer dose of the precursor, or of a co-reactant with Al or Zn, was found to raise the deposit steeply, to several layers. All four functionals put every checked deposition from a halide, a carbonyl or RuO4 too far uphill, by about half of its enthalpy's mean size, so a lack of growth, or etching, may be false even where they agree. This model missed our pass mark against published processes (70% of each outcome right, and temperatures within 50 K, better than guessing their median and 75% in order). So did an earlier version, whose cases guided its changes. It ran at its own doses, on flat faces, and is fitted to no case, but wasn't built blind to any. Growth counted, self-limited or not, at any temperature that the paper tried, unless one foreign solid stayed favoured. The figures are rev-vdW-DF2's. Its new cases are too few for a pass. Of 6 processes that grew the metal, it grew it in 3, but all of those are just old cases with one more dose. In 6 that grew an oxide or a nitride, it grew no metal, but nothing else either. For 7 precursors, its temperatures of decomposition were a mean 219 K from the published ones (42% of the absolute temperature; +162 K with its sign), or 120 K (23%; +40 K) if their carbon can become graphite, against 85 K for guessing their median. Many of the published ones are only upper bounds, and one is disputed. On the old cases, which are no test of the changes, it grew the metal in 19 of the 24 that did (RPBE in 4, and rev-vdW-DF2 in 2 if every adsorbate crowds every other), and wrongly in 3 of the 11 that didn't. It was off by 78 K (16%; +58 K) in 18 lowest reported temperatures of growth, against 47 K for guessing, and by 267 K (50%; +255 K) in 8 of decomposition, or 126 K (24%; +37 K) with graphite, against 86 K. Temperatures outside 50 to 650 °C count as those ends, and without graphite 9 of the 15 precursors didn't decompose below 650 °C. Most of the processes that grew the metal burn the ligands of Ru, Rh or Ir, and none confirms the model's growth from a chloride, or of a silicide or an aluminide. The model also missed our pass mark on published processes for Co, Cu, Ni, Pt, W and four nitrides, with no silicide or aluminide among them. They were listed beforehand, but the model was then changed after runs on closely related cycles, and a few weren't calculated. In rev-vdW-DF2 it grew the metal in 13 of 15 that did (7 if every adsorbate crowds every other, and 4 in RPBE), though two of those were only a Cu precursor's own decomposition. The count stayed at 13 until more of nitrogen's steps were added, which made it 14, but that came after these results had been seen, so the gain is no test. It grew the metal in just 2 of 12 more that had been set aside as poorer tests. It grew a conducting nitride in 2 of 10 that did, and only from 450 °C. Of 28 that gave an oxide, another nitride or nothing, it wrongly grew the conductor in 11 (4 with that crowding), and nothing in 14. With O₂ or O₃ as the only co-reactant, all 12 processes of Co, Cu, Ni and W really gave oxides, but it gave the metal in 7. It was off by a mean 122 K (23% of the absolute temperature; +89 K with its sign) in 11 lowest reported temperatures of growth, most of all on the nitrides, against 79 K for guessing their median. In 11 temperatures of decomposition, many only bounds and none on Cu or Ni, it was off by 264 K (51%; +264 K), or 135 K (26%; +84 K) with graphite, against 66 K. Those figures count as 650 °C the 2 that didn't grow below that, and the 7 that didn't decompose (1 with graphite)."], "members": [{"member": "η₂-CuAl(001)", "note": "Any metal from the precursor by itself grows at this compound face's rates, though it would soon cover the face, so such growth may be false. As the precursor lands, a ligand already lets go of much of its hold on the metal, so its binding includes that, and its first barriers aren't those of the whole molecule. Whether a search finds such a form is partly chance, and can make similar precursors' binding differ by over 2 eV. The precursor's carbon has no sink in the model's main runs, so any that stays shuts the face, and limits the growth by assumption. A lack of deposition by the precursor alone, or a window's upper end, is therefore no sign that it's stable. In the other limit, if its carbon can also become graphite with no barrier, which may be too easy, the precursor alone first goes on depositing at 175 °C in rev-vdW-DF2. Only bare C atoms and chains become graphite, so any other fragments can jam the face, and delay that by over 100 K. In rev-vdW-DF2 at 50 to 100, 250 to 275 and 375 to 400 °C a dose converts or removes nearly all of the main solid in the one layer within reach, so with a deeper reach it might go on. Near or below the simulated amounts of O*, DFT's layers rebuild the face or react, so their saturation is unsure, and a real face may go on reacting.", "rev-vdW-DF2": 0.0, "r²SCAN+rVV10": 0.0, "optB88-vdW": 25.0, "RPBE": 0.0}, {"member": "θ-CuAl₂(001)", "note": "As the precursor lands, a ligand already lets go of much of its hold on the metal, so its binding includes that, and its first barriers aren't those of the whole molecule. Whether a search finds such a form is partly chance, and can make similar precursors' binding differ by over 2 eV. The precursor's carbon has no sink in the model's main runs, so any that stays shuts the face, and limits the growth by assumption. A lack of deposition by the precursor alone, or a window's upper end, is therefore no sign that it's stable. In the other limit, if its carbon can also become graphite with no barrier, which may be too easy, the precursor alone still stops up to 650 °C in rev-vdW-DF2. Other residues, or fragments that don't reach bare C, can still shut the face, so that is no sign of stability either. At 150 °C in rev-vdW-DF2 the cycles don't settle, but swing, and their mean is given. Such swings need the model's uniform layer, and may not be real. Near or below the simulated amounts of dmap* and O*, DFT's layers rebuild the face or react, so their saturation is unsure, and a real face may go on reacting.", "rev-vdW-DF2": 0.0, "r²SCAN+rVV10": 0.0, "optB88-vdW": 0.0, "RPBE": 0.0}, {"member": "θ-CuAl₂(101)", "note": "As the precursor lands, a ligand already lets go of much of its hold on the metal, so its binding includes that, and its first barriers aren't those of the whole molecule. Whether a search finds such a form is partly chance, and can make similar precursors' binding differ by over 2 eV. The precursor's carbon has no sink in the model's main runs, so any that stays shuts the face, and limits the growth by assumption. A lack of deposition by the precursor alone, or a window's upper end, is therefore no sign that it's stable. In the other limit, if its carbon can also become graphite with no barrier, which may be too easy, the precursor alone still stops up to 650 °C in rev-vdW-DF2. Other residues, or fragments that don't reach bare C, can still shut the face, so that is no sign of stability either. At 50 and 125 °C in rev-vdW-DF2; 150 °C in optB88-vdW; 50 °C in RPBE the cycles don't settle, but swing, and their mean is given. Such swings need the model's uniform layer, and may not be real. Near or below the simulated amounts of Cu* and O*, DFT's layers rebuild the face or react, so their saturation is unsure, and a real face may go on reacting.", "rev-vdW-DF2": 0.0, "r²SCAN+rVV10": 0.0, "optB88-vdW": 0.0, "RPBE": 0.0}], "agreement": {"margin": 25.0, "all methods but RPBE": {"on_each_member's_sign": {"agree": 0, "disagree": 0, "too_close_to_tell": 3}, "on_each_pair's_order": {"agree": 0, "disagree": 0, "too_close_to_tell": 3}}, "all methods": {"on_each_member's_sign": {"agree": 0, "disagree": 0, "too_close_to_tell": 3}, "on_each_pair's_order": {"agree": 0, "disagree": 0, "too_close_to_tell": 3}}, "r²SCAN+rVV10 against rev-vdW-DF2": {"on_each_member's_sign": {"agree": 0, "disagree": 0, "too_close_to_tell": 3}, "on_each_pair's_order": {"agree": 0, "disagree": 0, "too_close_to_tell": 3}, "mean_difference": 0.0, "mean_absolute_difference_as_percent_of_the_mean_size": null, "mean_absolute_difference_in_changes_between_members_as_percent_of_their_mean_size": null}, "optB88-vdW against rev-vdW-DF2": {"on_each_member's_sign": {"agree": 0, "disagree": 0, "too_close_to_tell": 3}, "on_each_pair's_order": {"agree": 0, "disagree": 0, "too_close_to_tell": 3}, "mean_difference": 8.33, "mean_absolute_difference_as_percent_of_the_mean_size": null, "mean_absolute_difference_in_changes_between_members_as_percent_of_their_mean_size": null}, "RPBE against rev-vdW-DF2": {"on_each_member's_sign": {"agree": 0, "disagree": 0, "too_close_to_tell": 3}, "on_each_pair's_order": {"agree": 0, "disagree": 0, "too_close_to_tell": 3}, "mean_difference": 0.0, "mean_absolute_difference_as_percent_of_the_mean_size": null, "mean_absolute_difference_in_changes_between_members_as_percent_of_their_mean_size": null}}}]}